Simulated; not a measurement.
{"series": "Adsorption of B2H6 on the bare nonpolar faces of hexagonal semiconductors", "what_changes": "the compound", "about": "These values are gathered from the members' own records, and the series may have further members that aren't given here. A pair of members is compared in the methods that have both. The methods disagree on it if two put it in opposite orders, each by more than any stated margin, and it's otherwise too close to tell if one is within that margin. Signs are counted likewise. A percentage is null where the mean size is within the margin. Agreement between methods doesn't show that they're right.", "quantities": [{"quantity": "adsorption energy, in eV", "methods_and_checks": ["Plane-wave PAW DFT, with one adsorbate in a periodic slab's cell. A learned potential proposed the poses, r²SCAN+rVV10 relaxed the best, and the other functionals took its lowest structure, which they relaxed again on metals and left as it was elsewhere, so another form may be lower in them. Each value is for the lowest structure found in which the adsorbate stays whole, counted from the clean slab and the free adsorbate, and is negative for binding. A member that reacted in every start, or in effect in its lowest structure, is missing. Reactions weren't searched for and no barrier was calculated, so a member with no remark on a lower product may be only metastable too. Members can also differ in their cell, as each one's coverage shows, and unlike surfaces in their slab's thickness and in how fully they're ended."], "members": [{"member": "bare AlN(10-10)", "note": "1.1 per nm²; H partly bonded to the surface's Al at 1.96 Å; the search also met a lower product of a reaction, at -2.51 eV in r²SCAN+rVV10; its class is unchecked against measurements", "r²SCAN+rVV10": -0.9, "rev-vdW-DF2": -0.79, "RPBE-D3": -0.79, "HSE06-D3": -0.97, "ωB97M-V": -0.8}, {"member": "bare GaN(10-10)", "note": "1.0 per nm²; H partly bonded to the surface's Ga at 2.09 Å; the search also met a lower product of a reaction, at -2.11 eV in r²SCAN+rVV10; its class is unchecked against measurements", "r²SCAN+rVV10": -0.71, "rev-vdW-DF2": -0.61, "RPBE-D3": -0.55, "HSE06-D3": -0.72, "ωB97M-V": -0.66}, {"member": "bare wurtzite ZnO(10-10)", "note": "0.7 per nm²; H partly bonded to the surface's Zn at 1.99 Å; the search also met a lower product of a reaction, at -1.77 eV in r²SCAN+rVV10; its class is unchecked against measurements", "r²SCAN+rVV10": -0.73, "rev-vdW-DF2": -0.62, "RPBE-D3": -0.71, "HSE06-D3": -0.68, "ωB97M-V": -0.66}], "agreement": {"margin": 0.05, "all methods": {"on_each_member's_sign": {"agree": 3, "disagree": 0}, "on_each_pair's_order": {"agree": 2, "disagree": 0, "too_close_to_tell": 1}}, "rev-vdW-DF2 against r²SCAN+rVV10": {"on_each_member's_sign": {"agree": 3, "disagree": 0}, "on_each_pair's_order": {"agree": 2, "disagree": 0, "too_close_to_tell": 1}, "mean_difference": 0.107, "mean_absolute_difference_as_percent_of_the_mean_size": 13.7, "mean_absolute_difference_in_changes_between_members_as_percent_of_their_mean_size": 5.3}, "RPBE-D3 against r²SCAN+rVV10": {"on_each_member's_sign": {"agree": 3, "disagree": 0}, "on_each_pair's_order": {"agree": 2, "disagree": 0, "too_close_to_tell": 1}, "mean_difference": 0.0967, "mean_absolute_difference_as_percent_of_the_mean_size": 12.4, "mean_absolute_difference_in_changes_between_members_as_percent_of_their_mean_size": 73.7}, "HSE06-D3 against r²SCAN+rVV10": {"on_each_member's_sign": {"agree": 3, "disagree": 0}, "on_each_pair's_order": {"agree": 2, "disagree": 0, "too_close_to_tell": 1}, "mean_difference": -0.01, "mean_absolute_difference_as_percent_of_the_mean_size": 5.6, "mean_absolute_difference_in_changes_between_members_as_percent_of_their_mean_size": 63.2}, "ωB97M-V against r²SCAN+rVV10": {"on_each_member's_sign": {"agree": 3, "disagree": 0}, "on_each_pair's_order": {"agree": 2, "disagree": 0, "too_close_to_tell": 1}, "mean_difference": 0.0733, "mean_absolute_difference_as_percent_of_the_mean_size": 9.4, "mean_absolute_difference_in_changes_between_members_as_percent_of_their_mean_size": 26.3}}}]}